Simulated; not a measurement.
{"formula": "AgGaSiSe4", "space_group": "I-4", "property": "Raman spectrum", "method": {"name": "harmonic modes at Γ, from force constants by displacements in r²SCAN+rVV10, and Born charges and Raman tensors by perturbation theory in r²SCAN, with Placzek's formula for a powder's areas at 532 nm and 300 K, off resonance", "program": "The DFT code, with our own scripts for the modes, their symmetries and their areas", "known_error": "In our tests on 40 insulators, half of 110 measured Raman lines were met within 1.4%, and nine in ten within 7%; the line of largest area was the one that is measured strongest in 8 of 10 crystals (whose spectra we took from memory), and no efficiency was set against a measured one."}, "notes": ["Strongest means of largest area. Widths aren't calculated, and a narrow line may stand taller.", "Only a few kinds of bond are examined in naming a mode's motion, so it may also stretch others.", "Stability away from Γ wasn't calculated.", "The remaining notes are on the crystal's structure and ground state.", "r²SCAN+rVV10 puts Cu's and Ag's filled d levels too high, so such a compound's gap is typically 0.6 to 1.1 eV too narrow, and can close."], "caution": "Some of these results are doubtful; see the notes after them.", "values": {"lines_allowed_by_symmetry": 13, "strongest_line_cm-1": 135, "strongest_line_percent_of_area": 32, "strongest_line_efficiency_1e-9_per_cm_per_sr": 1900, "total_efficiency_1e-9_per_cm_per_sr": 5900, "lines": [{"frequency_cm-1": 50, "symmetry": "E", "area_percent_of_strongest": null, "kinetic_energy_and_motion": "Ag 45%, Se 44%"}, {"frequency_cm-1": 71, "symmetry": "B", "area_percent_of_strongest": 3, "kinetic_energy_and_motion": "Ag 65%, Se 21%"}, {"frequency_cm-1": 122, "symmetry": "B", "area_percent_of_strongest": 11, "kinetic_energy_and_motion": "Se 61%, Ga 35%"}, {"frequency_cm-1": 126, "symmetry": "E", "area_percent_of_strongest": 45, "kinetic_energy_and_motion": "Se 71%, Ga 17%"}, {"frequency_cm-1": 135, "symmetry": "A", "area_percent_of_strongest": 100, "kinetic_energy_and_motion": "Se 100%"}, {"frequency_cm-1": 150, "symmetry": "E", "area_percent_of_strongest": 14, "kinetic_energy_and_motion": "Se 62%, Ag 33%"}, {"frequency_cm-1": 180, "symmetry": "A", "area_percent_of_strongest": 91, "kinetic_energy_and_motion": "Se 100%"}, {"frequency_cm-1": 183, "symmetry": "B", "area_percent_of_strongest": 22, "kinetic_energy_and_motion": "Se 84%"}, {"frequency_cm-1": 213, "symmetry": "B", "area_percent_of_strongest": 2, "kinetic_energy_and_motion": "Se 59%, Ga 41%; stretches Ga–Se"}, {"frequency_cm-1": 223, "symmetry": "A", "area_percent_of_strongest": 21, "kinetic_energy_and_motion": "Se 100%"}, {"frequency_cm-1": 247, "symmetry": "E", "area_percent_of_strongest": 2, "kinetic_energy_and_motion": "Ga 54%, Se 45%; stretches Ga–Se"}, {"frequency_cm-1": 399, "symmetry": "E", "area_percent_of_strongest": 2, "kinetic_energy_and_motion": "Si 82%, Se 17%; stretches Si–Se"}, {"frequency_cm-1": 416, "symmetry": "B", "area_percent_of_strongest": 1, "kinetic_energy_and_motion": "Si 84%, Se 15%; stretches Si–Se"}], "optical_modes_by_where_symmetry_allows_them": {"Raman": "3A", "Raman and infrared": "5B + 5E"}, "mean_electronic_permittivity": 6.95}, "structure": {"cell": {"a": 5.749, "c": 10.253}, "sites": [["Ag", "2a", 0, 0, 0], ["Ga", "2c", 0, 0.5, 0.25], ["Si", "2b", 0, 0, 0.5], ["Se", "8g", 0.2146, 0.2336, 0.6346]], "relaxed_in": "r²SCAN+rVV10", "starting_structure": "a guess, made by putting other elements into a structure that a learned potential had relaxed, and scaling its cell"}, "ground_state": {"method": "r²SCAN+rVV10", "program": "dft", "energy_above_hull_meV_per_atom": 0, "magnetic_order": "none"}, "notes_on_the_results": {"notes": ["Its lines under 50 cm⁻¹ aren't counted among the strongest, in the shares or in the efficiencies. They lie close to the laser's own line, and their areas go nearly as the inverse square of an unsure frequency. As calculated, and in percent of the strongest line above 50 cm⁻¹, the area is 54 at 50 cm⁻¹.", "The line at 180 cm⁻¹ is 91% as strong as the strongest, so a small error could make them change places.", "In the vibration at 135 cm⁻¹, with the largest move of an atom taken as 0.1 Å, the first-order changes of length include +0.02 Å for Si–Se (2.29 Å long), +0.05 Å for Ga–Se (2.43 Å long) and +0.05 Å for Ag–Se (2.63 Å long).", "With a least direct gap of only 2.31 eV in r²SCAN+rVV10, the Raman strengths are rough, and in our test a gap of 1.2 eV gave ZnO the wrong strongest line. They grow fast as a gap narrows, so any error in the gap shows in them, and a laser of 2.33 eV that is near the real gap, or above it, gives other strengths, by resonance.", "Polar modes are given at their transverse frequencies, with only the Raman area that is scattered within about 15 cm⁻¹ of those. Their longitudinal and oblique waves scatter at other frequencies, up to 434 cm⁻¹, and are left out of the lines, the total and the shares."]}, "run_times": {"this_property": ["r²SCAN+rVV10 finite-difference Γ-point phonons with their ground state (7 atoms, 5×5×5 k-mesh): 44 s on 16 vCPUs (AMD EPYC).", "r²SCAN DFPT permittivity and Born charges with their ground state (7 atoms, 5×5×5 k-mesh, further k-points of its own for the field's response): 17 s on 16 vCPUs (AMD EPYC).", "r²SCAN DFPT Raman tensors and χ⁽²⁾ with their ground state (7 atoms, 4×4×4 k-mesh, 5×5×5 k-mesh for the density and further k-points of its own for the field's response): 2.5 min on 16 vCPUs (AMD EPYC).", "Together these used 56 vCPU-minutes."]}}